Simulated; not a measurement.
{"reaction": "TaH3Cp2 + PH3 → TaH2(PH2)Cp2 + H2", "what": "Protolysis in the gas: the PH2 of PH3 takes the place of H on Ta, and that leaves with its H.", "abbreviations": {"Cp": "cyclopentadienyl, C5H5"}, "about": "One reaction of two uncharged molecules in the gas. The first is a precursor for atomic layer or chemical vapour deposition, a fragment of one or the product of its earlier exchanges, and the other a co-reactant, etchant, by-product or radical that it may meet. Such reactions run where doses overlap, and are only analogues of those on a surface. The reaction was listed by rule, so the same pair may react faster in another way, and its molecules may never have been made. Each is taken as a monomer, though some, such as BH3 and many of Al's, dimerise. Formulas show which atoms are joined, and no multiple bonds.", "method": {"program": "PySCF 2.15.1, in Gaussian basis sets with density fitting. Elements beyond Kr have scalar-relativistic core potentials, and lighter ones no relativity.", "search": "The learned potential OrbMol-v2 searched each molecule's shapes, conformers and spins. It sought the path from random guesses with the bonds half made, and by drawing the free molecules together, and followed each saddle down on both sides. Isomers of one complex are taken to interconvert freely.", "structures": "The lowest few forms of each molecule and the lowest path's saddles were relaxed in ωB97X-D3(BJ), in def2-TZVP with def2-SVP on C and H. So were that path's intermediates, and the reactants' complex and the deepest one where the potential binds them by over 34 kJ/mol, in one whole spin. That functional also gave the harmonic vibrations (by finite differences), the dipoles, the Mayer bond orders and the Hirshfeld charges, whose free atoms are spherical, spin-restricted Hartree–Fock ones.", "energies": "Single points on those structures in def2-TZVPD, with no counterpoise correction. ωB97M-V is the main method, and each molecule has the spin that is lowest in it. Open shells are unrestricted, and so is a singlet saddle, pair's complex or molecule with a partly filled d shell, where ωB97X-D3(BJ) finds that lower. Those states were tested for stability only in that functional, from which the others start. The d⁰ molecules of Cr, Ru and Os were tested too, unless a doubt says otherwise, but are taken as open shells only where all four functionals prefer that by 8 kJ/mol or more, since exact exchange favours it. Other singlet molecules are restricted and untested. r²SCAN has no exact exchange, and usually puts barriers too low. Spin–orbit coupling is left out, but for the levels of free O, OH and halogen atoms, which are from separate first-order PBE0 runs in our DFT code.", "thermal_terms": "Ideal gases at 1 bar, of rigid rotors with unscaled harmonic vibrations, each in one conformer. The entropy of modes under about 100 cm⁻¹ is damped by Grimme's formula. All the methods share these terms.", "rates": "Transition-state theory from the free reactants over each saddle, with Eckart's tunnelling. That is in series with their meeting, as hard spheres 5 Å across, and with the products' parting, by detailed balance with such a meeting (or for a single product, with its falling apart at kT/h). They're forward rates, in the limit of high pressure, with any complex in a steady state. An error of 10 kJ/mol changes one eightfold at 300 °C. The shared entropies' error can be tenfold too, and isn't in the spread."}, "known_errors": ["Against measurements on small molecules, ωB97M-V missed three of our five marks. Its reaction enthalpies are off by 7 kJ/mol on average (8%) in 27 cases with no transition metal, which passed, and by 20 (24%) in 14 with one, which missed. Its 16 rates of abstraction are off threefold on average, which passed. Its 12 other rates are off twentyfold, and their changes between like cases by 106%, which missed. The worst are its only two of transition metals: Ti(NMe2)4 with NH3 is ten million times too slow, for no known reason, and Fe(CO)4 with H2, which changes spin, 20,000 times too fast. Its 20 activation energies are off by 7 kJ/mol (42%), which missed. In that order CCSD(T), which lacks that Ti case, is off by 6%, 16%, elevenfold, eightfold and 21%. Four more cases have no calculated rate. Nearly all the rates are of silanes and germanes, and none is of Mo, W, Ru, Rh or Ir, nor of an exchange between centres, a silylation, an addition to an oxo or a transfer of O.", "In 47 random cases with a rate, most of them small, a separate search from other random starts gave one over ten times higher in 1 (2%), by 300,000 times, and over ten times lower in 2.", "DFT refines only the potential's lowest saddle for a stage, unless that fails. "], "molecules": {"TaH3Cp2": {"spin": "singlet", "reacting_bonds": ["Ta–H 1.77 Å, order 0.92"], "charges_e": ["Ta +0.25"], "dipole_D": 2.84, "symmetry_number": 2}, "PH3": {"spin": "singlet", "reacting_bonds": ["H–P 1.42 Å, order 0.98"], "dipole_D": 0.72, "symmetry_number": 3}, "TaH2(PH2)Cp2": {"spin": "singlet", "reacting_bonds": ["Ta–P 2.56 Å, order 1.05"], "charges_e": ["Ta +0.29"], "dipole_D": 5.14, "symmetry_number": 1}, "H2": {"spin": "singlet", "reacting_bonds": ["H–H 0.76 Å, order 1.00"], "dipole_D": 0.0, "symmetry_number": 2}}, "reaction_enthalpy_at_298_K_kJ_mol": {"ωB97M-V": -15.8, "PW6B95-D3(BJ)": -24.7, "PBE0-D3(BJ)": -23.8, "r²SCAN-D4": -20.3, "range": "8.9 kJ/mol, 42% of their mean size", "signs": "agree"}, "of_which_zero_point_kJ_mol": -5.2, "reaction_entropy_at_298_K_J_mol_K": -35.5, "ωB97M-V_reaction_free_energy_at_1_bar_kJ_mol": {"100 °C": -2.5, "200 °C": 0.7, "300 °C": 3.7, "400 °C": 6.4}, "paths": [{"whole_spin": "singlet", "tries": 184, "path": "The lowest found. A lower one may exist.", "stages": [{"saddle_between": "the reactants' complex and the products' complex, by descents in DFT", "imaginary_mode_cm-1": "429i", "enthalpy_over_the_free_reactants_at_298_K_kJ_mol": {"ωB97M-V": 174.6, "PW6B95-D3(BJ)": 152.8, "PBE0-D3(BJ)": 153.9, "r²SCAN-D4": 152.3, "range": "22.3 kJ/mol, 14% of their mean size", "signs": "agree"}, "of_which_zero_point_kJ_mol": 3.2, "entropy_at_298_K_J_mol_K": -140.6, "parting": ["Ta–H 1.87 Å, order 0.48", "H–P 1.80 Å, order 0.30"], "forming": ["Ta–P 2.87 Å, order 0.64", "H–H 0.91 Å, order 0.42"], "other_bonds_between_the_two": ["Ta–H 1.93 Å, order 0.28"], "charge_on_the_first_reactants_atoms_e": 0.14, "structure_Å": "Ta 0.00 0.00 0.00; C -1.58 1.64 0.97; H -2.04 2.39 0.34; C -2.12 0.35 1.27; H -3.06 -0.04 0.88; C -1.24 -0.30 2.15; H -1.35 -1.30 2.57; C -0.14 0.57 2.40; H 0.70 0.37 3.06; C -0.39 1.78 1.73; H 0.25 2.67 1.74; C -1.65 -1.46 -1.26; H -2.55 -1.01 -1.68; C -1.55 -2.17 -0.05; H -2.36 -2.31 0.67; C -0.20 -2.53 0.14; H 0.21 -3.05 1.01; C 0.52 -2.16 -1.03; H 1.57 -2.34 -1.21; C -0.38 -1.50 -1.90; H -0.13 -1.09 -2.87; H 1.01 1.56 0.17; H 1.55 -0.37 0.74; H -0.46 1.13 -1.27; P 2.10 0.26 -1.93; H 2.03 1.57 -2.47; H 3.29 0.53 -1.22; H 1.43 1.18 -0.54"}]}], "rates": {"°C": [100, 200, 300, 400], "log10_rate_constant_cm3_per_molecule_and_s": {"ωB97M-V": [-38.2, -32.8, -29.3, -26.8], "PW6B95-D3(BJ)": [-35.1, -30.4, -27.3, -25.1], "PBE0-D3(BJ)": [-35.3, -30.5, -27.4, -25.2], "r²SCAN-D4": [-35.0, -30.4, -27.3, -25.1], "range": [3.2, 2.4, 2.0, 1.7]}, "ωB97M-V_log10_chance_per_collision": [-28.8, -23.5, -20.0, -17.5], "ωB97M-V_limited_at_300_°C_by": "a saddle", "ωB97M-V_tunnelling_factor_at_the_highest_saddle": [1.1, 1.1, 1.1, 1.0]}, "run_times": ["search over shapes, conformers and spins, with the learned potential OrbMol-v2, 3 runs (2 to 24 atoms): 12 to 188 s each on 4 vCPUs (AMD EPYC, Intel Xeon).", "ωB97X-D3(BJ) relaxations and vibrations, and single points in four functionals, in PySCF, 2 runs (24 to 26 atoms): 2,384 to 2,497 s each on 8 vCPUs (AMD EPYC).", "ωB97X-D3(BJ) relaxations and vibrations, and single points in four functionals, in PySCF, 2 runs (2 to 4 atoms): 8 to 21 s each on 4 vCPUs (AMD EPYC).", "search over shapes, conformers and spins, with the learned potential OrbMol-v2 (26 atoms): 208 s on 16 vCPUs (AMD EPYC).", "search for a reaction's path, with the learned potential OrbMol-v2, 2 runs (28 atoms): 1,406 to 2,164 s each on 16 vCPUs (AMD EPYC).", "ωB97X-D3(BJ) saddle search and vibrations, and single points in four functionals, in PySCF (28 atoms): 8,073 s on 16 vCPUs (AMD EPYC)."]}